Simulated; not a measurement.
{"formula": "Fr4P2S6", "space_group": "C2/m", "property": "orbital make-up of the electronic states", "method": {"name": "r²SCAN+rVV10, with Löwdin's projections of the states", "program": "our DFT code", "known_error": "In our tests on 61 crystals, our DFT code and VASP agreed within 0.05 eV on a centre and 1 point on a share nine times in ten, but another choice of orbitals often changes a share by 10 to 60% of itself, and typically moves a centre by 0.1 eV, or by 0.3 for an early metal's d and 0.7 for a metal's p."}, "notes": ["Our DFT code projects the states on free atoms' orbitals, made orthogonal by Löwdin's method, and our own script averages over energy, so counts and shares are approximate.", "A shell's centre is the mean energy of the middle 80% of its filled states, over all its element's atoms, and its marks are the means around their 10% and 90% points. Its count includes its share of the bonds, so a formally empty shell has one too.", "Energies are from the valence-band top, and states are counted down to −17 eV. A shell may have gaps between its marks, so its centre is a mean and needn't be a level. Weight in a distant band can pull a mark far out, and the centre too.", "The shares of the highest filled and the lowest empty state are means over any states that are degenerate with them. Those within 0.3 eV can differ, since a flatter band nearby can outweigh that state.", "The values leave out spin–orbit coupling.", "The remaining notes are on the crystal's structure and ground state.", "Nearly all the compounds of Fr from which the hull is built are copies of like elements' compounds, so a missing competing phase is likelier than usual.", "The gap in r²SCAN+rVV10 is typically 20 to 30% too narrow, by our tests."], "caution": "Some of these results are doubtful; see the notes after them.", "structure": {"cell": {"a": 8.474, "b": 13.127, "c": 8.591, "beta": 109.63}, "sites": [["Fr", "4g", 0, 0.1532, 0], ["Fr", "4h", 0, 0.2949, 0.5], ["P", "4i", 0.445, 0, 0.8575], ["S", "4i", 0.3554, 0, 0.2225], ["S", "8j", 0.1972, 0.3725, 0.2097]], "relaxed_in": "r²SCAN+rVV10", "starting_structure": "a guess, made by putting other elements into another crystal's structure, with its cell estimated from like compounds, by learned potentials and a fit to DFT's volumes"}, "values": {"filled_shells": {"P 3p": {"electrons_per_atom": 2.9, "centre_eV": null, "lower_mark_eV": null, "upper_mark_eV": -2.9}, "S 3p": {"electrons_per_atom": 4.9, "centre_eV": -1.63, "lower_mark_eV": -5.4, "upper_mark_eV": -0.3}}, "shares_within_0.3_eV_of_the_valence_band_top_percent": {"S 3p": 96, "the rest": 4}, "shares_within_0.3_eV_of_the_conduction_band_bottom_percent": {"S 3p": 23, "P 3p": 7, "the rest": 69}, "shares_of_the_highest_filled_state_percent": {"S 3p": 96, "the rest": 4}, "shares_of_the_lowest_empty_state_percent": {"S 3p": 14, "P 3p": 12, "the rest": 73}}, "ground_state": {"method": "r²SCAN+rVV10", "program": "our DFT code", "energy_above_hull_meV_per_atom": 44, "magnetic_order": "none"}, "notes_on_the_results": {"notes": ["Part of P 3p lies far down, among the s bands, which pull its lower mark down to −12.3 eV, and can pull its centre too, which comes out at −6.65 eV, so neither is given as a value.", "The rest of the states lies in shells that aren't named, such as most elements' outer s, or in no orbital, as between the atoms. At the conduction-band bottom it is so large that the named shells are a poor description. Most metals' empty p shells aren't projected on, so their neighbours' counts and shares take in part of that weight."]}, "run_times": {"this_property": ["Our DFT code, r²SCAN+rVV10 single point with density of states (12 atoms, 48 k-points, 448-point k-mesh for the density of states): 58 s on 16 vCPUs (Intel Xeon)."]}}